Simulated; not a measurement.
{"formula": "LiCe(CN2)2", "space_group": "P2_1/m", "property": "refractive index and optical absorption", "method": {"name": "r²SCAN by independent particles, moved to HSE06's gap, without excitons, local fields, phonons or spin–orbit coupling", "program": "dft", "known_error": "We have no test on magnets, and in our tests on 54 other crystals with direct gaps over 1.2 eV, it missed the refractive index measured below the gap by 3% on average."}, "notes": ["Spin–orbit coupling, which is left out, splits a partly filled f shell, and may change the gap and this spectrum markedly.", "The onsets share the error of HSE06's gap. We have no test on such magnets, and in our tests on 44 magnetic insulators of 3d metals HSE06 missed the measured gap by 0.7 eV on average.", "The remaining notes are on the crystal's structure and ground state.", "r²SCAN leaves the 4f electron of trivalent Ce at the Fermi level, which can make an insulator a metal. A partly filled 4f shell has several states in r²SCAN, and a calculation can end in one that is up to 0.1 eV per atom above the lowest.", "r²SCAN can choose the wrong magnetic order, or give one to a crystal that really has none."], "caution": "The crystal's structure or ground state is in some doubt; see the notes after the results.", "values": {"refractive_index_at_long_wavelengths": 1.92, "electronic_permittivity": 3.7, "refractive_index_at_589_nm": 1.96, "refractive_index_at_589_nm_by_polarisation": {"along b": 1.76, "at 31° from a": 1.96, "at 42° from c": 2.14}, "birefringence_at_long_wavelengths": 0.357, "birefringence_at_589_nm": 0.375, "abbe_number": 38, "onset_of_direct_absorption_at_1_per_μm_eV": 3.78, "onset_above_band_gap_eV": 0.03, "onset_of_direct_absorption_at_10_per_μm_eV": 5.84, "direct_absorption_at_589_nm_per_μm": 0, "efficiency_of_an_ideal_solar_cell_0.5_μm_thick_by_direct_absorption_percent": 0.3}, "structure": {"cell": {"a": 5.421, "b": 3.719, "c": 10.104, "beta": 100.9}, "sites": [["Li", "2e", 0.0908, 0.25, 0.3541], ["Ce", "2e", 0.5234, 0.25, 0.8071], ["C", "2e", 0.7175, 0.25, 0.4715], ["C", "2e", 0.9233, 0.25, 0.1096], ["N", "2e", 0.1478, 0.25, 0.1585], ["N", "2e", 0.6962, 0.25, 0.0661], ["N", "2e", 0.7012, 0.25, 0.3474], ["N", "2e", 0.7465, 0.25, 0.5939]], "relaxed_in": "r²SCAN", "starting_structure": "a guess, made by putting other elements into another crystal's structure, and relaxing or resizing it with learned potentials"}, "ground_state": {"method": "r²SCAN", "program": "dft", "energy_above_hull_meV_per_atom": 0, "magnetic_order": "antiferromagnetic", "kind_of_order_is_decided_in_this_method": false}, "notes_on_the_results": {"notes": ["Every transition is moved up by 2.77 eV, which makes the least direct gap 3.76 eV, as in HSE06. That is also its band gap, to within 0.02 eV.", "The transition across r²SCAN's least direct gap is forbidden or nearly so: its Kane energy 2|p|²/m is under 0.01 eV. No transition at that point up to 3.0 eV higher has a mean Kane energy of 1 eV.", "Some polarisation reaches 1 per μm at 3.76 eV, and at 3.90 eV all of them do, a spread of 0.14 eV. The first polarisation lies nearly perpendicular to the ac plane and the last at 45° from c, 38° apart.", "Up to 11 eV, the mean ε₂, smoothed by 0.1 eV, has peaks of 0.41 at 4.5 eV, 1.3 at 6.0 eV and 6.7 at 9.3 eV.", "The shift exceeds the gap that it corrects, so the strength of the absorption near the edge is uncertain. Where that absorption is strong, the index is uncertain too, even at long wavelengths. In a magnet one shift for all transitions is crude, and those within an ion's own shell, which colour many such crystals, are missing. Its magnetic order, with its orbitals, has less symmetry than the given structure, and so adds to any difference between polarisations. Domains, or warmth, would average that part out. Local fields, which are strong in a molecule or a molecular ion, would lower the index most along its bonds, and can halve the birefringence. r²SCAN misplaces the f levels of Ce, so the transitions from or to them are unreliable.", "The remaining notes are on the crystal's structure and ground state.", "The magnetic order is undecided, since the states that were compared may fill their orbitals differently.", "In its magnetic order, a distortion strains the crystal by up to 0.4% and shifts atoms by up to 0.02 Å, which is averaged out in the structure that is given.", "Beside the open 4f shell of trivalent Ce, the gap in r²SCAN usually opens at the 4f levels, and one of this size was typically a third of HSE06's in our tests."]}, "run_times": {"this_property": ["HSE06 single point with band energies (32 atoms, 20 k-points, bands at 7 k-points, spin-polarised): 31 min on 16 vCPUs (Intel Xeon).", "r²SCAN single point with independent-particle optics, 2 runs (32 atoms, 96 k-points, spin-polarised): 7.1 min (1 k-point for the optics, 89 empty bands) and 22 min (137 empty bands, k·p interpolation between the k-points) on 16 vCPUs.", "Together these used 16 vCPU-hours."]}}